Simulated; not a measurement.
{"title": "O dissolved in AuAl₂, between its sites and at its vacancies", "series": ["Light impurities in AuAl₂, at Al vacancies", "Light impurities in AuAl₂, at Au vacancies", "Light impurities in AuAl₂, between the sites", "O in intermetallic compounds, at vacancies", "O in intermetallic compounds, between the sites"], "method": "Plane-wave PAW DFT in VASP 6.6.1, in a neutral periodic cell of the ideal crystal, of fixed size, with no spin–orbit coupling. The supercells have no spin, though PBEsol tested the guest's main structures for a moment. The learned potentials PET-MAD-S 1.6 and PET-OMat-S 1.0 proposed structures and shaped the optimiser's steps, and give none of the values. r²SCAN relaxed them with quicker settings: a coarse 2×2×2 k-mesh, a smearing of 0.2 eV, a cutoff of 400 eV, and softer PAW datasets, some with fewer semicore shells. Those also gave the guest's force constants, by central differences with the host held still. Its final energies are single points at 500 eV, with the recommended or harder datasets, on a 5×5×5 mesh in the coarse mesh's density (Harris's energy), extrapolated from a smearing of 0.1 eV to none. For those each structure was given any symmetry that it had within 0.1 Å, and stretched to those datasets' lattice, which was relaxed at 800 eV. r²SCAN+rVV10, PBEsol and RPBE gave single points at those structures on the coarse mesh, stretched to each one's own lattice (for r²SCAN+rVV10 only to first order, by the pressure), and take r²SCAN's correction for the mesh and its force constants. Each relaxed its own gases and elements.", "search": "Each potential relaxed the guest from starts all over the crystal and within 2.8 Å of each vacancy, and shook the lowest forms. Forms with a neighbour of another element in the vacancy, and the guest at that neighbour's site, were also sought. r²SCAN screened the unlike low ones by single points, and relaxed the likeliest. A lower form can be missed, and the guest meets no other defect or guest. Twenty random cases were searched again, harder and from another seed but with the same potentials. They gave no lower interstitial, and one trap that was 0.04 eV lower. ", "definitions": "A solution energy is that of putting one guest atom in the crystal, in the lowest form found, and is positive where that costs energy. It's static unless it has the zero-point energies, of the guest and the gas alone. At a vacancy the guest may take the empty site or lie beside it, and the removed atom joins its own pure element (face-centred cubic Al; face-centred cubic Au), so those energies are lower in a crystal that is poor in that element, and the sites are not for one equilibrium. A binding energy is that gained when an interstitial guest meets a vacancy that is already there. A solubility is the guests per host atom in equilibrium with 1 bar of each named gas, for an ideal gas and guests that don't meet. Above about −2 it only says how far the guest's activity must fall for the solution to be dilute, and any compound that the guest forms with the host would cap it. Values at a temperature count the guest's own harmonic vibrations and its equivalent places, but not the host's vibrations, expansion, melting or changes of phase, which can be worth a decade or two. A relaxation volume is the defect's swelling of the crystal at a fixed shape: the rise in the cell's pressure times its volume, over the bulk modulus for an even scaling of the perfect crystal. A free crystal's can differ much where the crystal is anisotropic or its atoms shift under pressure, and a small one even in sign. The strain energy is roughly what the even swelling would release, and hasn't been taken off.", "known_errors": "We found no sound measurement for this sort of guest and host, so these values are unchecked. In tests, a still finer mesh moved solution and binding energies by up to 0.07 eV (6%) in eight cases, harder datasets at 600 eV by up to 0.04 eV (1%) in six, and a self-consistent density moved five solution energies by up to 0.03 eV (1%). Seventeen metals' vacancies were within 3% of a second program's. The fine mesh's own correction can be 0.6 eV (20 to 60%), so the other methods, which borrow it, aren't wholly independent. The cell's size wasn't tested. Relaxation volumes come from the coarse mesh, and were up to 12% off for five interstitials, and probably about 20% for copper's vacancy, though one doubtful test gave 50%.", "host": {"name": "AuAl₂", "structure": "fluorite", "space_group": "Fm-3m (225)", "r²SCAN lattice constants, Å": [6.005, 6.005, 6.005], "r²SCAN bulk modulus, under a uniform stretch with no relaxation, GPa": 119, "supercell": "96 sites, about 12 Å or more from their images", "formation energy, eV per atom": {"r²SCAN": -0.49, "r²SCAN+rVV10": -0.47, "PBEsol": -0.46, "RPBE": -0.42}, "r²SCAN mean Bader charges, e": {"Au": -3.61, "Al": 1.81}}, "forms": {"as an interstitial": {"solution energy, eV": {"from O₂ gas": {"static": {"r²SCAN": -1.86, "r²SCAN+rVV10": -1.91, "PBEsol": -1.65, "RPBE": -1.39}, "with zero-point energies": {"r²SCAN": -1.83, "r²SCAN+rVV10": -1.88, "PBEsol": -1.62, "RPBE": -1.36}}, "from H₂O, leaving H₂": {"static": {"r²SCAN": 0.63, "r²SCAN+rVV10": 0.58, "PBEsol": 0.99, "RPBE": 0.97}, "with zero-point energies": {"r²SCAN": 0.4, "r²SCAN+rVV10": 0.35, "PBEsol": 0.76, "RPBE": 0.76}}}, "agreement": "r²SCAN, r²SCAN+rVV10, PBEsol and RPBE put the static solution energy from O₂ gas from -1.91 to -1.39 eV, a spread of 28% of r²SCAN's value.", "log₁₀ of the solubility in this form": {"under O₂": {"100 °C": {"r²SCAN": 21.2, "r²SCAN+rVV10": 22.0, "PBEsol": 18.4, "RPBE": 14.9}, "400 °C": {"r²SCAN": 10.2, "r²SCAN+rVV10": 10.6, "PBEsol": 8.6, "RPBE": 6.7}, "800 °C": {"r²SCAN": 5.1, "r²SCAN+rVV10": 5.4, "PBEsol": 4.2, "RPBE": 2.9}}, "under H₂O and H₂": {"100 °C": {"r²SCAN": -7.1, "r²SCAN+rVV10": -6.3, "PBEsol": -11.9, "RPBE": -11.9}, "400 °C": {"r²SCAN": -4.3, "r²SCAN+rVV10": -3.9, "PBEsol": -7.0, "RPBE": -7.0}, "800 °C": {"r²SCAN": -2.9, "r²SCAN+rVV10": -2.7, "PBEsol": -4.6, "RPBE": -4.6}}}, "r²SCAN's lowest form": {"form": "The guest lies 1.51 Å from the nearest site, which is one of Al.", "guest's nearest atoms' distances, Å": {"Al": [1.73, 1.73]}, "guest's Bader charge, e": -1.54, "guest's Bader volume, Å³": 13.6, "quanta of the guest's vibrations, meV": [11, 44, 97], "relaxation volume, Å³": 11.5, "strain energy of the fixed cell, eV": 0.03, "atoms around the guest (x y z from it, Å)": "Al 0.30 1.68 0.30; Al 0.30 -1.68 0.30; Au -1.59 0.00 -1.59; Au 1.83 0.00 1.83; Al 0.10 1.52 -2.94; Al 0.10 -1.52 -2.94; Al -2.94 1.52 0.10; Al -2.94 -1.52 0.10"}}, "at the Al vacancy": {"lone vacancy's formation energy, eV": {"r²SCAN": 1.92, "r²SCAN+rVV10": 2.01, "PBEsol": 1.94, "RPBE": 1.5}, "solution energy, with the making of the vacancy, eV": {"from O₂ gas": {"static": {"r²SCAN": -0.88, "r²SCAN+rVV10": -0.94, "PBEsol": -0.87, "RPBE": -0.78}, "with zero-point energies": {"r²SCAN": -0.85, "r²SCAN+rVV10": -0.92, "PBEsol": -0.84, "RPBE": -0.76}}, "from H₂O, leaving H₂": {"static": {"r²SCAN": 1.61, "r²SCAN+rVV10": 1.54, "PBEsol": 1.77, "RPBE": 1.58}, "with zero-point energies": {"r²SCAN": 1.38, "r²SCAN+rVV10": 1.32, "PBEsol": 1.54, "RPBE": 1.36}}}, "binding energy, eV": {"static": {"r²SCAN": 0.94, "r²SCAN+rVV10": 1.04, "PBEsol": 1.16, "RPBE": 0.89}, "with zero-point energies": {"r²SCAN": 0.94, "r²SCAN+rVV10": 1.04, "PBEsol": 1.16, "RPBE": 0.89}}, "agreement": "r²SCAN, r²SCAN+rVV10, PBEsol and RPBE put the static binding energy from 0.89 to 1.16 eV, a spread of 29% of r²SCAN's value.", "log₁₀ of the vacancies per host atom that would trap half of the guests": {"100 °C": {"r²SCAN": -12.9, "r²SCAN+rVV10": -14.3, "PBEsol": -15.9, "RPBE": -12.2}, "400 °C": {"r²SCAN": -7.2, "r²SCAN+rVV10": -8.0, "PBEsol": -8.8, "RPBE": -6.8}, "800 °C": {"r²SCAN": -4.6, "r²SCAN+rVV10": -5.0, "PBEsol": -5.6, "RPBE": -4.3}}, "in r²SCAN": {"form": "The guest lies 1.38 Å from the nearest site, which is one of Au. Site with no atom of its own within 0.7 Å: Au (1.4 Å from the guest). An atom of Au (3.2 Å from the guest) stands on a site of Al.", "guest's nearest atoms' distances, Å": {"Al": [1.81, 1.87, 1.87]}, "guest's Bader charge, e": -1.76, "guest's Bader volume, Å³": 15.4, "quanta of the guest's vibrations, meV": [30, 60, 61], "relaxation volume, Å³": -4.7, "strain energy of the fixed cell, eV": 0.0, "atoms around the guest (x y z from it, Å)": "Al 1.24 0.46 1.24; Al 0.90 0.25 -1.63; Al -1.63 0.25 0.90; Al -2.04 0.19 -2.04; Au -1.55 -2.33 -1.55; Au 2.67 1.81 -0.39; Au -0.39 1.81 2.67; Al 1.14 -2.85 1.14; Al 0.97 -2.80 -1.86; Al -1.86 -2.80 0.97"}}, "at the Au vacancy": {"lone vacancy's formation energy, eV": {"r²SCAN": 3.09, "r²SCAN+rVV10": 3.07, "PBEsol": 2.85, "RPBE": 2.63}, "solution energy, with the making of the vacancy, eV": {"from O₂ gas": {"static": {"r²SCAN": -0.78, "r²SCAN+rVV10": -0.88, "PBEsol": -0.73, "RPBE": -0.48}, "with zero-point energies": {"r²SCAN": -0.76, "r²SCAN+rVV10": -0.86, "PBEsol": -0.7, "RPBE": -0.45}}, "from H₂O, leaving H₂": {"static": {"r²SCAN": 1.7, "r²SCAN+rVV10": 1.61, "PBEsol": 1.91, "RPBE": 1.89}, "with zero-point energies": {"r²SCAN": 1.47, "r²SCAN+rVV10": 1.38, "PBEsol": 1.69, "RPBE": 1.67}}}, "binding energy, eV": {"static": {"r²SCAN": 2.02, "r²SCAN+rVV10": 2.04, "PBEsol": 1.92, "RPBE": 1.72}, "with zero-point energies": {"r²SCAN": 2.02, "r²SCAN+rVV10": 2.04, "PBEsol": 1.93, "RPBE": 1.72}}, "agreement": "r²SCAN, r²SCAN+rVV10, PBEsol and RPBE put the static binding energy from 1.72 to 2.04 eV, a spread of 16% of r²SCAN's value.", "log₁₀ of the vacancies per host atom that would trap half of the guests": {"100 °C": {"r²SCAN": -27.7, "r²SCAN+rVV10": -28.0, "PBEsol": -26.5, "RPBE": -23.7}, "400 °C": {"r²SCAN": -15.6, "r²SCAN+rVV10": -15.7, "PBEsol": -14.9, "RPBE": -13.3}, "800 °C": {"r²SCAN": -9.9, "r²SCAN+rVV10": -10.0, "PBEsol": -9.5, "RPBE": -8.5}}, "in r²SCAN": {"form": "The guest lies 1.34 Å from the nearest site, which is one of Au. Site with no atom of its own within 0.7 Å: Au (1.3 Å from the guest).", "guest's nearest atoms' distances, Å": {"Al": [1.82, 1.88, 1.88]}, "guest's Bader charge, e": -1.78, "guest's Bader volume, Å³": 15.8, "quanta of the guest's vibrations, meV": [31, 57, 59], "relaxation volume, Å³": -5.3, "strain energy of the fixed cell, eV": 0.01, "atoms around the guest (x y z from it, Å)": "Al -0.45 1.25 1.25; Al -0.27 0.94 -1.60; Al -0.27 -1.60 0.94; Al -0.32 -2.03 -2.03; Al 2.83 1.15 1.15; Au -1.81 2.70 -0.35; Au -1.81 -0.35 2.70; Al 2.78 1.05 -1.79; Al 2.78 -1.79 1.05"}}}, "run_times": ["a perfect crystal, relaxed in r²SCAN in VASP, 4 runs (1 to 3 atoms): 50 to 234 s each on 32 vCPUs (AMD EPYC, Intel Xeon).", "a perfect crystal, relaxed in PBEsol in VASP, 3 runs (1 to 3 atoms): 27 to 57 s each on 32 vCPUs (AMD EPYC).", "a perfect crystal, relaxed in RPBE in VASP, 3 runs (1 to 3 atoms): 27 to 71 s each on 32 vCPUs (AMD EPYC).", "a perfect crystal, relaxed in r²SCAN+rVV10 in VASP, 3 runs (1 to 3 atoms): 52 to 129 s each on 32 vCPUs (AMD EPYC).", "a reference gas, relaxed in r²SCAN in VASP, with its vibrations, 3 runs (2 to 3 atoms): 197 to 478 s each on 16 vCPUs (AMD EPYC).", "a reference gas, relaxed in PBEsol in VASP, with its vibrations, 3 runs (2 to 3 atoms): 195 to 297 s each on 16 vCPUs (AMD EPYC, Intel Xeon).", "a reference gas, relaxed in RPBE in VASP, with its vibrations, 3 runs (2 to 3 atoms): 90 to 297 s each on 16 vCPUs (AMD EPYC, Intel Xeon).", "a reference gas, relaxed in r²SCAN+rVV10 in VASP, with its vibrations, 3 runs (2 to 3 atoms): 550 to 1,077 s each on 16 vCPUs (AMD EPYC).", "single points in r²SCAN and r²SCAN+rVV10 in VASP, with Bader charges by critic2, and r²SCAN's levels on the fine mesh, 7 runs (95 to 97 atoms): 1,132 to 3,465 s each on 32 vCPUs (AMD EPYC, Intel Xeon).", "a PBEsol single point in VASP, on the coarse mesh, 7 runs (95 to 97 atoms): 254 to 631 s each on 16 vCPUs (AMD EPYC, Intel Xeon).", "a RPBE single point in VASP, on the coarse mesh, 7 runs (95 to 97 atoms): 264 to 449 s each on 16 vCPUs (AMD EPYC, Intel Xeon).", "a search for forms and paths with the learned potential PET-MAD-S 1.6, which only proposes structures (97 atoms): 1,029 s on 8 vCPUs (Intel Xeon).", "a search for forms and paths with the learned potential PET-OMat-S 1.0, which only proposes structures (97 atoms): 3,649 s on 8 vCPUs (AMD EPYC).", "the choice of the next runs, with any further paths from the learned potential PET-MAD-S 1.6, 7 runs: 3 to 255 s each on 4 vCPUs (AMD EPYC, Intel Xeon).", "a r²SCAN single point in VASP, to screen a proposed structure, 34 runs (95 to 97 atoms): 248 to 845 s each on 16 vCPUs (AMD EPYC, Intel Xeon).", "a r²SCAN relaxation in VASP, with the guest's force constants, 7 runs (96 to 97 atoms): 1,009 to 3,294 s each on 32 vCPUs (AMD EPYC, Intel Xeon).", "a r²SCAN search for a saddle in VASP, with the guest's force constants and a descent to its ends (97 atoms): 1,737 s on 32 vCPUs (AMD EPYC).", "PBEsol single points in VASP, with and without spin, 4 runs (96 to 97 atoms): 603 to 894 s each on 16 vCPUs (AMD EPYC, Intel Xeon).", "a search for single sites' forms with the learned potential PET-MAD-S 1.6, which only proposes structures, 2 runs (95 atoms): 153 to 344 s each on 4 vCPUs (AMD EPYC, Intel Xeon).", "a search for single sites' forms with the learned potential PET-OMat-S 1.0, which only proposes structures, 2 runs (95 atoms): 200 to 285 s each on 4 vCPUs (AMD EPYC).", "a r²SCAN relaxation in VASP, 2 runs (95 atoms): 561 to 625 s each on 32 vCPUs (AMD EPYC).", "a search for the guest's forms at a vacancy with the learned potential PET-MAD-S 1.6, which only proposes structures, 4 runs (96 atoms): 131 to 206 s each on 8 vCPUs (AMD EPYC, Intel Xeon).", "a search for the guest's forms at a vacancy with the learned potential PET-OMat-S 1.0, which only proposes structures, 2 runs (96 atoms): 168 to 196 s each on 8 vCPUs (AMD EPYC)."]}